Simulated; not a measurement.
{"material": "Pm-3m LuMg(100) on I4/mmm Bi₂O₂Se(101)", "family": "metals on semiconductors and insulators", "design": {"substrate": "Bi2O2Se", "film": "LuMg", "fit": 1}, "method": "Our DFT code. r²SCAN+rVV10 with PAW at 480 eV and a dipole correction, on two stoichiometric slabs that meet at one interface, in vacuum. A metal's slab is about 12 Å thick, and another's about 18 to 22 Å, or less in the densest crystals. The learned potential PET-MAD, with D3, thins the strained film, relaxes each slab's far face, and searches the placings of a few stored endings. It moves a magnetic metal, and some other magnets, only as a whole, and those thin as a usual metal does. For up to three pairs of endings, DFT then relaxes up to 6 Å on each side of the interface, with the rest of the film rigid, and the same atoms of each slab alone. The values are those of the pair with the highest work of separation less the cost of its two cuts, which is the potential's less what the bare slabs gain in DFT. Band edges are the unstrained bulk crystals' in HSE06, plus spin–orbit shifts from r²SCAN in VASP where an element is as heavy as Cu (in a magnet, only with Se, Br, Te or I). They are lined up by the atoms' potentials in each slab's middle, and followed to the interface along any field there. Where a metal's carriers enter r²SCAN's own bands, they are read just behind the relaxed atoms. The crystals were relaxed once beforehand in VASP's r²SCAN+rVV10, and PET-MAD ranked their faces.", "check_against_measurements": {"summary": "The barriers were compared with published measurements on 249 pairs, whatever face was measured and with a pair's two barriers related by its measured gap, and were 0.45 eV off for electrons and 0.53 for holes (root mean square), with the largest misses on wide gaps. Their differences between two substrates under one metal beat predicting none, though for electrons only narrowly without the gaps of over 5 eV, but those between two metals on one substrate didn't: they were 0.44 eV off against 0.38, though 70% of those measured at 0.2 eV or more had the right sign. The works were compared with those of 62 pairs, mostly from liquid drops on ceramics or glass and then raised by 28% (the median by which the solid metals' calculated surface energies exceed their liquids' measured surface tensions), and were 0.76 J/m² too high on average, most of all on nitrides, SiC and diamond, and their differences were worse than predicting none (1.04 against 0.54 J/m²). The dipole is unchecked. Where two metals' barriers were calculated to differ by 0.65 eV or more, the measured difference was typically a third of that, so a ranking of metals is the calculation's, and may not hold in real contacts. The 25 electron barriers that were calculated at 0.6 eV or less, with 1.5 eV or more for holes, were 0.5 eV too low on average. About a fifth of the library was added after this comparison: most of its magnets, ordered alloys and semimetals, every crystal of over 24 atoms, and those with Pr, Nd or a noble gas. Eleven electron barriers with those metals, seven of them Cr's, were then 0.77 eV off, or 0.43 without Cr on BN, which was 2.2 eV too low. Three more were stopped unfinished.", "properties": {"electron barrier": {"bar": "missed, with an error in a change of substrate of 0.63 eV, against a bar of 0.40 and 1.31 for predicting no change", "least_change_taken_as_resolved": "0.65 eV"}, "hole barrier": {"bar": "missed, with an error in a change of substrate of 0.80 eV, against a bar of 0.40 and 1.71 for predicting no change", "least_change_taken_as_resolved": "0.8 eV"}}, "failed": {"a barrier's change between two metals on one substrate": "an error of 0.44 eV, against a bar of 0.40 and 0.38 for predicting no change", "work of separation": "an error in a change of 1.04 J/m², against a bar of 0.45 and 0.54 for predicting no change"}}, "known_limit": "Against measurements of liquid metals on crystals with a gap, this method's works of separation did worse than predicting no change. They are those of ideal, clean faces, and can be many times the measured ones, above all on diamond, SiC and nitrides. Where our DFT code holds a lanthanide's 4f shell in the core, it uses pslibrary's PAW files with an added f projector. That projector was set by agreement with VASP, so a repeat in VASP isn't wholly independent. Our DFT code often warns that a k-mesh, which is shifted off Γ, lacks the crystal's symmetry. For 107 bulk crystals with that warning, the HSE06 gaps were within 0.1 eV of VASP's. Its effect on the slabs is untested.", "no_result": "In the learned potential PET-MAD the two crystals' atoms mix at once, so the search found no abrupt interface.", "run_times": ["r²SCAN+rVV10 potentials and edges of a bulk crystal in our DFT code (5 atoms): 5 s on 16 vCPUs (AMD EPYC).", "HSE06 band edges of a bulk crystal in our DFT code (5 atoms): 6 s on 16 vCPUs (AMD EPYC)."]}